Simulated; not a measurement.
{"series": "Pairs of Lu on a site of Hf with a defect on a site of O in monoclinic HfO2, at the charge +1", "what_changes": "the partner", "about": "These values are gathered from the members' own records, and the series may have further members that aren't given here. A pair of members is compared in the methods that have both. The methods disagree on it if two put it in opposite orders, each by more than any stated margin, and it's otherwise too close to tell if one is within that margin. Signs are counted likewise. A percentage is null where the mean size is within the margin. Agreement between methods doesn't show that they're right.", "quantities": [{"quantity": "the relaxation volume with the Fermi level tied to the conduction band's edge, in Å³", "methods_and_checks": ["Plane-wave PAW DFT, from supercells' stresses, with each method on its own lattice. Against measurements, and as a share of their mean size, HSE06 missed the volumes of 12 dopants in Si, Ge, GaAs and diamond by 20% on average, the pressure shifts of 16 levels in Si, Ge, GaAs and InP by 19%, and the traceless dipoles of 6 defects in Si and diamond by 26%, with every clear sign right. Most of those levels' shifts are largely the band's own. No other host was checked, and so no oxide or nitride."], "members": [{"member": "F on a site of O", "HSE06": 4.9, "DD-r²SCAN": 5.5, "HSEsol": 5.1}, {"member": "S on a site of O", "HSE06": 14.2, "DD-r²SCAN": 16.9, "r²SCAN": 16.3}, {"member": "a vacancy of O", "HSE06": 3.7, "DD-r²SCAN": 4.6, "r²SCAN": 4.2}], "agreement": {"margin": 0.7, "all methods": {"on_each_member's_sign": {"agree": 3, "disagree": 0}, "on_each_pair's_order": {"agree": 3, "disagree": 0}}, "DD-r²SCAN against HSE06": {"on_each_member's_sign": {"agree": 3, "disagree": 0}, "on_each_pair's_order": {"agree": 3, "disagree": 0}, "mean_difference": 1.4, "mean_absolute_difference_as_percent_of_the_mean_size": 18.4, "mean_absolute_difference_in_changes_between_members_as_percent_of_their_mean_size": 20.0}, "r²SCAN against HSE06": {"on_each_member's_sign": {"agree": 2, "disagree": 0}, "on_each_pair's_order": {"agree": 1, "disagree": 0}, "mean_difference": 1.3, "mean_absolute_difference_as_percent_of_the_mean_size": 14.5, "mean_absolute_difference_in_changes_between_members_as_percent_of_their_mean_size": 15.2}}}]}